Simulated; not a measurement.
{"reaction": "RuCl2(CO)2 + CH3CH2I → Ru(C2H5)Cl2I(CO)2", "what": "Oxidative addition in the gas: the metal inserts into the C–I bond of CH3CH2I.", "about": "One reaction of two uncharged molecules in the gas. The first is a precursor for atomic layer or chemical vapour deposition, a fragment of one or the product of its earlier exchanges, and the other a co-reactant, etchant, by-product or radical that it may meet. Such reactions run where doses overlap, and are only analogues of those on a surface. The reaction was listed by rule, so the same pair may react faster in another way, and its molecules may never have been made. Each is taken as a monomer, though some, such as BH3 and many of Al's, dimerise. Formulas show which atoms are joined, and no multiple bonds.", "method": {"program": "PySCF 2.15.1, in Gaussian basis sets with density fitting. Elements beyond Kr have scalar-relativistic core potentials, and lighter ones no relativity.", "search": "The learned potential OrbMol-v2 searched each molecule's shapes, conformers and spins. It sought the path from random guesses with the bonds half made, and by drawing the free molecules together, and followed each saddle down on both sides. Isomers of one complex are taken to interconvert freely.", "structures": "The lowest few forms of each molecule and the lowest path's saddles were relaxed in ωB97X-D3(BJ), in def2-TZVP with def2-SVP on C and H. So were that path's intermediates, and the reactants' complex and the deepest one where the potential binds them by over 34 kJ/mol, in one whole spin. That functional also gave the harmonic vibrations (by finite differences), the dipoles, the Mayer bond orders and the Hirshfeld charges, whose free atoms are spherical, spin-restricted Hartree–Fock ones.", "energies": "Single points on those structures in def2-TZVPD, with no counterpoise correction. ωB97M-V is the main method, and each molecule has the spin that is lowest in it. Open shells are unrestricted, and so is a singlet saddle, pair's complex or molecule with a partly filled d shell, where ωB97X-D3(BJ) finds that lower. Those states were tested for stability only in that functional, from which the others start. The d⁰ molecules of Cr, Ru and Os were tested too, unless a doubt says otherwise, but are taken as open shells only where all four functionals prefer that by 8 kJ/mol or more, since exact exchange favours it. Other singlet molecules are restricted and untested. r²SCAN has no exact exchange, and usually puts barriers too low. Spin–orbit coupling is left out, but for the levels of free O, OH and halogen atoms, which are from separate first-order PBE0 runs in our DFT code.", "CCSD(T)": "On restricted Hartree–Fock orbitals with a frozen core, in def2-TZVPP, plus MP2's change on going to def2-QZVPP. It isn't extrapolated to a complete basis. Transition metals' outer s and p shells, and the d shells of Ga to Br and In to I, are correlated in these valence bases with no counterpoise correction, which overbinds their saddles and complexes (by up to 26 kJ/mol, or 39%, in a few tests in MP2).", "thermal_terms": "Ideal gases at 1 bar, of rigid rotors with unscaled harmonic vibrations, each in one conformer. The entropy of modes under about 100 cm⁻¹ is damped by Grimme's formula. All the methods share these terms.", "rates": "Transition-state theory from the free reactants over each saddle, with Eckart's tunnelling. That is in series with their meeting, as hard spheres 5 Å across, and with the products' parting, by detailed balance with such a meeting (or for a single product, with its falling apart at kT/h). They're forward rates, in the limit of high pressure, with any complex in a steady state. An error of 10 kJ/mol changes one eightfold at 300 °C. The shared entropies' error can be tenfold too, and isn't in the spread."}, "known_errors": ["Against measurements on small molecules, ωB97M-V missed three of our five marks. Its reaction enthalpies are off by 7 kJ/mol on average (8%) in 27 cases with no transition metal, which passed, and by 20 (24%) in 14 with one, which missed. Its 16 rates of abstraction are off threefold on average, which passed. Its 12 other rates are off twentyfold, and their changes between like cases by 106%, which missed. The worst are its only two of transition metals: Ti(NMe2)4 with NH3 is ten million times too slow, for no known reason, and Fe(CO)4 with H2, which changes spin, 20,000 times too fast. Its 20 activation energies are off by 7 kJ/mol (42%), which missed. In that order CCSD(T), which lacks that Ti case, is off by 6%, 16%, elevenfold, eightfold and 21%. Four more cases have no calculated rate. Nearly all the rates are of silanes and germanes, and none is of Mo, W, Ru, Rh or Ir, nor of an exchange between centres, a silylation, an addition to an oxo or a transfer of O.", "In 47 random cases with a rate, most of them small, a separate search from other random starts gave one over ten times higher in 1 (2%), by 300,000 times, and over ten times lower in 2.", "DFT refines only the potential's lowest saddle for a stage, unless that fails. "], "molecules": {"RuCl2(CO)2": {"spin": "singlet", "charges_e": ["Ru +0.47"], "dipole_D": 1.13, "symmetry_number": 2}, "CH3CH2I": {"spin": "singlet", "reacting_bonds": ["C–I 2.13 Å, order 1.03"], "charges_e": ["C -0.08"], "dipole_D": 1.91, "symmetry_number": 1}, "Ru(C2H5)Cl2I(CO)2": {"spin": "singlet", "reacting_bonds": ["Ru–C 2.12 Å, order 0.80", "Ru–I 2.70 Å, order 0.87"], "charges_e": ["Ru +0.35"], "dipole_D": 5.22, "symmetry_number": 1}}, "the_parted_bond_in_the_product": "C–I 2.92 Å, order 0.14", "reaction_enthalpy_at_298_K_kJ_mol": {"ωB97M-V": -11.1, "PW6B95-D3(BJ)": -8.2, "PBE0-D3(BJ)": -3.4, "r²SCAN-D4": -5.6, "CCSD(T)": -33.1, "range": "29.7 kJ/mol, 242% of their mean size", "signs": "agree"}, "of_which_zero_point_kJ_mol": 3.1, "reaction_entropy_at_298_K_J_mol_K": -191.1, "ωB97M-V_reaction_free_energy_at_1_bar_kJ_mol": {"100 °C": 60.2, "200 °C": 79.1, "300 °C": 97.6, "400 °C": 115.9}, "paths": [{"whole_spin": "singlet", "tries": 128, "path": "The lowest found. A lower one may exist.", "stages": [{"saddle_between": "the reactants' complex and the product, by descents in DFT", "imaginary_mode_cm-1": "246i", "enthalpy_over_the_free_reactants_at_298_K_kJ_mol": {"ωB97M-V": 27.7, "PW6B95-D3(BJ)": 27.1, "PBE0-D3(BJ)": 33.6, "r²SCAN-D4": 33.7, "CCSD(T)": 12.3, "range": "21.4 kJ/mol, 80% of their mean size", "signs": "agree"}, "of_which_zero_point_kJ_mol": 2.1, "entropy_at_298_K_J_mol_K": -193.5, "parting": ["C–I 2.49 Å, order 0.59"], "forming": ["Ru–C 2.40 Å, order 0.38", "Ru–I 2.72 Å, order 0.67"], "other_bonds_between_the_two": ["Ru–C 2.39 Å, order 0.20", "Ru–H 1.91 Å, order 0.17"], "charge_on_the_first_reactants_atoms_e": -0.23, "structure_Å": "Ru 0.00 0.00 0.00; C -1.61 -0.03 1.02; O -2.56 -0.04 1.64; C 1.03 -0.79 1.36; O 1.68 -1.25 2.16; Cl 0.48 2.06 0.98; Cl 2.00 0.11 -1.26; C -1.13 0.87 -1.91; H -0.58 1.44 -1.10; H -2.20 1.09 -1.79; H -0.70 1.42 -2.77; C -0.86 -0.59 -2.16; H -1.75 -1.13 -2.49; H 0.03 -0.79 -2.76; I -0.45 -2.59 -0.72"}], "lowest_complexes_found": [{"what": "the reactants' complex", "enthalpy_over_the_free_reactants_at_298_K_kJ_mol": {"ωB97M-V": -97.8, "PW6B95-D3(BJ)": -95.8, "PBE0-D3(BJ)": -95.5, "r²SCAN-D4": -84.4, "range": "13.4 kJ/mol, 14% of their mean size", "signs": "agree"}, "entropy_at_298_K_J_mol_K": -168.6, "parting": ["C–I 2.13 Å, order 0.99"], "forming": ["Ru–C 3.85 Å, order 0.00", "Ru–I 2.67 Å, order 0.57"], "charge_on_the_first_reactants_atoms_e": -0.26}]}], "rates": {"°C": [100, 200, 300, 400], "log10_rate_constant_cm3_per_molecule_and_s": {"ωB97M-V": [-20.4, -19.4, -18.7, -18.2], "PW6B95-D3(BJ)": [-20.3, -19.3, -18.6, -18.1], "PBE0-D3(BJ)": [-21.2, -20.0, -19.2, -18.6], "r²SCAN-D4": [-21.2, -20.1, -19.2, -18.6], "CCSD(T)": [-18.2, -17.7, -17.3, -17.0], "range": [3.0, 2.4, 1.9, 1.6]}, "ωB97M-V_log10_chance_per_collision": [-10.8, -9.8, -9.2, -8.7], "ωB97M-V_limited_at_300_°C_by": "a saddle", "ωB97M-V_tunnelling_factor_at_the_highest_saddle": [1.0, 1.0, 1.0, 1.0]}, "doubts": ["A single product has to lose its energy in collisions, so at a reactor's low pressure the rate can be far lower, or the product may fall apart in another way.", "Only side-on paths were sought, and none by attack on the carbon's back or by radicals.", "Some of these results are doubtful; see the notes after them."], "notes_on_the_results": {"doubts": ["In ωB97X-D3(BJ) Ru(C2H5)Cl2I(CO)2 has a singlet form at least 83 kJ/mol lower, in which one C–H bond has parted and a new H–Cl bond has formed, so it may not last."]}, "run_times": ["search over shapes, conformers and spins, with the learned potential OrbMol-v2, 3 runs (7 to 15 atoms): 19 to 107 s each on 4 vCPUs (AMD EPYC, Intel Xeon).", "ωB97X-D3(BJ) relaxations and vibrations, and single points in four functionals, in PySCF, 2 runs (7 to 15 atoms): 2,445 to 7,503 s each on 16 vCPUs (AMD EPYC).", "ωB97X-D3(BJ) relaxations and vibrations, and single points in four functionals, in PySCF (8 atoms): 100 s on 4 vCPUs (AMD EPYC).", "search for a reaction's path, with the learned potential OrbMol-v2, 2 runs (15 atoms): 308 to 411 s each on 16 vCPUs (AMD EPYC).", "ωB97X-D3(BJ) saddle search and vibrations, and single points in four functionals, in PySCF (15 atoms): 3,075 s on 16 vCPUs (AMD EPYC).", "ωB97X-D3(BJ) relaxation of a complex, its vibrations, and single points in four functionals, in PySCF (15 atoms): 1,360 s on 16 vCPUs (AMD EPYC).", "CCSD(T) in a triple-zeta basis, and MP2 in that and a quadruple-zeta one, in PySCF, 2 runs (15 atoms): 6,088 to 8,017 s each on 32 vCPUs (AMD EPYC).", "CCSD(T) in a triple-zeta basis, and MP2 in that and a quadruple-zeta one, in PySCF (7 atoms): 521 s on 16 vCPUs (AMD EPYC).", "CCSD(T) in a triple-zeta basis, and MP2 in that and a quadruple-zeta one, in PySCF (8 atoms): 102 s on 8 vCPUs (AMD EPYC)."]}